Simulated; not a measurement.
{"reaction": "TaH3I2 + BH3 → TaH4I + BH2I", "what": "Exchange of ligands in the gas: I on Ta changes places with H on the B of BH3.", "about": "One reaction of two uncharged molecules in the gas. The first is a precursor for atomic layer or chemical vapour deposition, a fragment of one or the product of its earlier exchanges, and the other a co-reactant, etchant, by-product or radical that it may meet. Such reactions run where doses overlap, and are only analogues of those on a surface. The reaction was listed by rule, so the same pair may react faster in another way, and its molecules may never have been made. Each is taken as a monomer, though some, such as BH3 and many of Al's, dimerise. Formulas show which atoms are joined, and no multiple bonds.", "method": {"program": "PySCF 2.15.1, in Gaussian basis sets with density fitting. Elements beyond Kr have scalar-relativistic core potentials, and lighter ones no relativity.", "search": "The learned potential OrbMol-v2 searched each molecule's shapes, conformers and spins. It sought the path from random guesses with the bonds half made, and by drawing the free molecules together, and followed each saddle down on both sides. Isomers of one complex are taken to interconvert freely.", "structures": "The lowest few forms of each molecule and the lowest path's saddles were relaxed in ωB97X-D3(BJ), in def2-TZVP with def2-SVP on C and H. So were that path's intermediates, and the reactants' complex and the deepest one where the potential binds them by over 34 kJ/mol, in one whole spin. That functional also gave the harmonic vibrations (by finite differences), the dipoles, the Mayer bond orders and the Hirshfeld charges, whose free atoms are spherical, spin-restricted Hartree–Fock ones.", "energies": "Single points on those structures in def2-TZVPD, with no counterpoise correction. ωB97M-V is the main method, and each molecule has the spin that is lowest in it. Open shells are unrestricted, and so is a singlet saddle, pair's complex or molecule with a partly filled d shell, where ωB97X-D3(BJ) finds that lower. Those states were tested for stability only in that functional, from which the others start. The d⁰ molecules of Cr, Ru and Os were tested too, unless a doubt says otherwise, but are taken as open shells only where all four functionals prefer that by 8 kJ/mol or more, since exact exchange favours it. Other singlet molecules are restricted and untested. r²SCAN has no exact exchange, and usually puts barriers too low. Spin–orbit coupling is left out, but for the levels of free O, OH and halogen atoms, which are from separate first-order PBE0 runs in our DFT code.", "CCSD(T)": "On restricted Hartree–Fock orbitals with a frozen core, in def2-TZVPP, plus MP2's change on going to def2-QZVPP. It isn't extrapolated to a complete basis. Transition metals' outer s and p shells, and the d shells of Ga to Br and In to I, are correlated in these valence bases with no counterpoise correction, which overbinds their saddles and complexes (by up to 26 kJ/mol, or 39%, in a few tests in MP2).", "thermal_terms": "Ideal gases at 1 bar, of rigid rotors with unscaled harmonic vibrations, each in one conformer. The entropy of modes under about 100 cm⁻¹ is damped by Grimme's formula. All the methods share these terms.", "rates": "Transition-state theory from the free reactants over each saddle, with Eckart's tunnelling. That is in series with their meeting, as hard spheres 5 Å across, and with the products' parting, by detailed balance with such a meeting (or for a single product, with its falling apart at kT/h). They're forward rates, in the limit of high pressure, with any complex in a steady state. An error of 10 kJ/mol changes one eightfold at 300 °C. The shared entropies' error can be tenfold too, and isn't in the spread."}, "known_errors": ["Against measurements on small molecules, ωB97M-V missed three of our five marks. Its reaction enthalpies are off by 7 kJ/mol on average (8%) in 27 cases with no transition metal, which passed, and by 20 (24%) in 14 with one, which missed. Its 16 rates of abstraction are off threefold on average, which passed. Its 12 other rates are off twentyfold, and their changes between like cases by 106%, which missed. The worst are its only two of transition metals: Ti(NMe2)4 with NH3 is ten million times too slow, for no known reason, and Fe(CO)4 with H2, which changes spin, 20,000 times too fast. Its 20 activation energies are off by 7 kJ/mol (42%), which missed. In that order CCSD(T), which lacks that Ti case, is off by 6%, 16%, elevenfold, eightfold and 21%. Four more cases have no calculated rate. Nearly all the rates are of silanes and germanes, and none is of Mo, W, Ru, Rh or Ir, nor of an exchange between centres, a silylation, an addition to an oxo or a transfer of O.", "In 47 random cases with a rate, most of them small, a separate search from other random starts gave one over ten times higher in 1 (2%), by 300,000 times, and over ten times lower in 2.", "DFT refines only the potential's lowest saddle for a stage, unless that fails. "], "molecules": {"TaH3I2": {"spin": "singlet", "reacting_bonds": ["Ta–I 2.59 Å, order 1.25"], "charges_e": ["Ta +0.38"], "dipole_D": 1.71, "symmetry_number": 2}, "BH3": {"spin": "singlet", "reacting_bonds": ["B–H 1.20 Å, order 0.98"], "charges_e": ["B +0.18"], "dipole_D": 0.0, "symmetry_number": 6}, "TaH4I": {"spin": "singlet", "reacting_bonds": ["Ta–H 1.75 Å, order 0.97"], "charges_e": ["Ta +0.52"], "dipole_D": 1.76, "symmetry_number": 4}, "BH2I": {"spin": "singlet", "reacting_bonds": ["B–I 2.10 Å, order 1.36"], "charges_e": ["B +0.12"], "dipole_D": 0.52, "symmetry_number": 2}}, "reaction_enthalpy_at_298_K_kJ_mol": {"ωB97M-V": 111.2, "PW6B95-D3(BJ)": 119.2, "PBE0-D3(BJ)": 116.7, "r²SCAN-D4": 118.5, "CCSD(T)": 130.6, "range": "19.4 kJ/mol, 16% of their mean size", "signs": "agree"}, "of_which_zero_point_kJ_mol": -4.2, "reaction_entropy_at_298_K_J_mol_K": 12.6, "ωB97M-V_reaction_free_energy_at_1_bar_kJ_mol": {"100 °C": 106.1, "200 °C": 104.1, "300 °C": 101.9, "400 °C": 99.6}, "paths": [{"whole_spin": "singlet", "tries": 64, "path": "The lowest found. A lower one may exist.", "stages": [{"no_barrier": "On the potential the free reactants can fall together into the products' complex with no barrier. ωB97X-D3(BJ) single points at 20 places on that approach, from +2 to -120 kJ/mol over those molecules in their lowest spins, show none over 4 kJ/mol, though one between two of them wouldn't show, and that functional and basis tend to bind more than ωB97M-V does."}], "lowest_complexes_found": [{"what": "the reactants' complex", "enthalpy_over_the_free_reactants_at_298_K_kJ_mol": {"ωB97M-V": -199.1, "PW6B95-D3(BJ)": -219.6, "PBE0-D3(BJ)": -226.3, "r²SCAN-D4": -220.2, "range": "27.2 kJ/mol, 13% of their mean size", "signs": "agree"}, "entropy_at_298_K_J_mol_K": -157.7, "parting": ["Ta–I 2.64 Å, order 1.19", "B–H 1.28 Å, order 0.61"], "forming": ["Ta–H 1.96 Å, order 0.35", "B–I 4.09 Å, order 0.00"], "other_bonds_between_the_two": ["Ta–B 2.18 Å, order 0.65", "Ta–H 2.01 Å, order 0.29", "H–B 1.27 Å, order 0.63"], "charge_on_the_first_reactants_atoms_e": 0.03}]}], "rates": {"no_saddle": "The methods enter only by the reaction's free energy, so their agreement says nothing of the rate's error.", "°C": [100, 200, 300, 400], "log10_rate_constant_cm3_per_molecule_and_s": {"ωB97M-V": [-24.5, -21.1, -18.8, -17.2], "PW6B95-D3(BJ)": [-25.6, -22.0, -19.6, -17.9], "PBE0-D3(BJ)": [-25.3, -21.7, -19.3, -17.7], "r²SCAN-D4": [-25.5, -21.9, -19.5, -17.8], "CCSD(T)": [-27.2, -23.2, -20.6, -18.7], "range": [2.7, 2.1, 1.8, 1.5]}, "ωB97M-V_log10_chance_per_collision": [-15.3, -11.9, -9.7, -8.2], "ωB97M-V_limited_at_300_°C_by": "the products' parting, so this is only a ceiling, and the need to line up can make the real rate far lower"}, "doubts": ["Some of these results are doubtful; see the notes after them."], "notes_on_the_results": {"doubts": ["At 100 °C and 1 bar a complex's free energy in ωB97M-V is 140 kJ/mol under both the free reactants' and the products'. So once collisions have cooled it the pair can be held there, and the products may come far more slowly than this rate, which counts only free reactants."]}, "run_times": ["search over shapes, conformers and spins, with the learned potential OrbMol-v2, 4 runs (4 to 6 atoms): 11 to 18 s each on 4 vCPUs (AMD EPYC, Intel Xeon).", "ωB97X-D3(BJ) relaxations and vibrations, and single points in four functionals, in PySCF, 3 runs (6 atoms): 102 to 267 s each on 8 vCPUs (AMD EPYC, Intel Xeon).", "search for forms with the ligands in other places, with the learned potential OrbMol-v2, 2 runs (6 atoms): 24 to 30 s each on 4 vCPUs (AMD EPYC).", "ωB97X-D3(BJ) relaxations and vibrations, and single points in four functionals, in PySCF, 3 runs (4 to 6 atoms): 14 to 125 s each on 4 vCPUs (AMD EPYC, Intel Xeon).", "search for a reaction's path, with the learned potential OrbMol-v2 (10 atoms): 160 s on 16 vCPUs (AMD EPYC).", "ωB97X-D3(BJ) single points along a path, in PySCF (10 atoms): 135 s on 8 vCPUs (AMD EPYC).", "ωB97X-D3(BJ) relaxation of a complex, its vibrations, and single points in four functionals, in PySCF (10 atoms): 607 s on 8 vCPUs (Intel Xeon).", "CCSD(T) in a triple-zeta basis, and MP2 in that and a quadruple-zeta one, in PySCF, 2 runs (6 atoms): 143 to 544 s each on 8 vCPUs (AMD EPYC, Intel Xeon).", "CCSD(T) in a triple-zeta basis, and MP2 in that and a quadruple-zeta one, in PySCF, 2 runs (4 atoms): 5 to 20 s each on 4 vCPUs (AMD EPYC)."]}